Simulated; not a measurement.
{"series": "On metals with an adatom, a metal atom takes 1 Me₂amd", "what_changes": "the surface", "about": "These values are gathered from the members' own records, and the series may have further members that aren't given here. A pair of members is compared in the methods that have both. The methods disagree on it if two put it in opposite orders, each by more than any stated margin, and it's otherwise too close to tell if one is within that margin. Signs are counted likewise. A percentage is null where the mean size is within the margin. Agreement between methods doesn't show that they're right.", "quantities": [{"quantity": "the energy to take up the last ligand from its acid, in eV", "methods_and_checks": ["A model of a step in thermal atomic layer etching. Materials and reagents are varied systematically, so this pair needn't be a known or workable etch. Each value is the energy of its equation's right side less the left, so a large positive one is a very unfavourable step. What isn't in square brackets is a gas. Each gas is the one written molecule, though some would condense or form dimers, as those of Al and Ga do strongly. Plane-wave PAW DFT, with no zero-point terms. Learned potentials proposed the structures, r²SCAN+rVV10 converged them, and any other method is a single point on those. RPBE has no dispersion term, so can put a state that dispersion binds, as it does a large adsorbed molecule, far too high. This sort of step hasn't been checked against measurements on surfaces."], "members": [{"member": "Co(0001) with an adatom", "note": "[surface] + H(Me₂amd) → [Co with 1 Me₂amd] + 0.5 H₂. Me₂amd is N,N'-dimethylacetamidinate. By a learned potential, the surface with 1 Me₂amd on its Co atom is metastable by about 0.5 eV.", "r²SCAN+rVV10": -1.79, "rev-vdW-DF2": -1.46, "RPBE": -0.08}, {"member": "Cu(111) with an adatom", "note": "[surface] + H(Me₂amd) → [Cu with 1 Me₂amd] + 0.5 H₂. Me₂amd is N,N'-dimethylacetamidinate.", "r²SCAN+rVV10": -1.2, "rev-vdW-DF2": -0.83, "RPBE": 0.51}], "agreement": {"margin": 0.03, "rev-vdW-DF2 against r²SCAN+rVV10": {"on_each_member's_sign": {"agree": 2, "disagree": 0}, "on_each_pair's_order": {"agree": 1, "disagree": 0}, "mean_difference": 0.35, "mean_absolute_difference_as_percent_of_the_mean_size": 23.4, "mean_absolute_difference_in_changes_between_members_as_percent_of_their_mean_size": 6.8}, "RPBE against r²SCAN+rVV10": {"on_each_member's_sign": {"agree": 1, "disagree": 1}, "on_each_pair's_order": {"agree": 1, "disagree": 0}, "mean_difference": 1.71, "mean_absolute_difference_as_percent_of_the_mean_size": 114.4, "mean_absolute_difference_in_changes_between_members_as_percent_of_their_mean_size": 0.0}}}, {"quantity": "the energy for the atom to leave with its ligands, in eV", "methods_and_checks": ["A model of a step in thermal atomic layer etching. Materials and reagents are varied systematically, so this pair needn't be a known or workable etch. Each value is the energy of its equation's right side less the left, so a large positive one is a very unfavourable step. What isn't in square brackets is a gas. Each gas is the one written molecule, though some would condense or form dimers, as those of Al and Ga do strongly. Plane-wave PAW DFT, with no zero-point terms. Learned potentials proposed the structures, r²SCAN+rVV10 converged them, and any other method is a single point on those. RPBE has no dispersion term, so can put a state that dispersion binds, as it does a large adsorbed molecule, far too high. This sort of step hasn't been checked against measurements on surfaces."], "members": [{"member": "Co(0001) with an adatom", "note": "[Co with 1 Me₂amd] → [flat surface] + Co(Me₂amd). By a learned potential, the surface with 1 Me₂amd on its Co atom is metastable by about 0.5 eV.", "r²SCAN+rVV10": 4.7, "rev-vdW-DF2": 4.29, "RPBE": 2.65}, {"member": "Cu(111) with an adatom", "note": "[Cu with 1 Me₂amd] → [flat surface] + Cu(Me₂amd).", "r²SCAN+rVV10": 3.6, "rev-vdW-DF2": 2.96, "RPBE": 1.4}], "agreement": {"margin": 0.03, "all methods but RPBE": {"on_each_member's_sign": {"agree": 2, "disagree": 0}, "on_each_pair's_order": {"agree": 1, "disagree": 0}}, "all methods": {"on_each_member's_sign": {"agree": 2, "disagree": 0}, "on_each_pair's_order": {"agree": 1, "disagree": 0}}, "rev-vdW-DF2 against r²SCAN+rVV10": {"on_each_member's_sign": {"agree": 2, "disagree": 0}, "on_each_pair's_order": {"agree": 1, "disagree": 0}, "mean_difference": -0.525, "mean_absolute_difference_as_percent_of_the_mean_size": 12.7, "mean_absolute_difference_in_changes_between_members_as_percent_of_their_mean_size": 20.9}, "RPBE against r²SCAN+rVV10": {"on_each_member's_sign": {"agree": 2, "disagree": 0}, "on_each_pair's_order": {"agree": 1, "disagree": 0}, "mean_difference": -2.12, "mean_absolute_difference_as_percent_of_the_mean_size": 51.2, "mean_absolute_difference_in_changes_between_members_as_percent_of_their_mean_size": 13.6}}}, {"quantity": "the energy of the whole removal from this site, in eV", "methods_and_checks": ["A model of a step in thermal atomic layer etching. Materials and reagents are varied systematically, so this pair needn't be a known or workable etch. Each value is the energy of its equation's right side less the left, so a large positive one is a very unfavourable step. What isn't in square brackets is a gas. Each gas is the one written molecule, though some would condense or form dimers, as those of Al and Ga do strongly. Plane-wave PAW DFT, with no zero-point terms. Learned potentials proposed the structures, r²SCAN+rVV10 converged them, and any other method is a single point on those. RPBE has no dispersion term, so can put a state that dispersion binds, as it does a large adsorbed molecule, far too high. This sort of step hasn't been checked against measurements on surfaces."], "members": [{"member": "Co(0001) with an adatom", "note": "[surface] + H(Me₂amd) → [flat surface] + Co(Me₂amd) + 0.5 H₂.", "r²SCAN+rVV10": 2.9, "rev-vdW-DF2": 2.83, "RPBE": 2.57}, {"member": "Cu(111) with an adatom", "note": "[surface] + H(Me₂amd) → [flat surface] + Cu(Me₂amd) + 0.5 H₂.", "r²SCAN+rVV10": 2.41, "rev-vdW-DF2": 2.13, "RPBE": 1.91}], "agreement": {"margin": 0.03, "all methods but RPBE": {"on_each_member's_sign": {"agree": 2, "disagree": 0}, "on_each_pair's_order": {"agree": 1, "disagree": 0}}, "all methods": {"on_each_member's_sign": {"agree": 2, "disagree": 0}, "on_each_pair's_order": {"agree": 1, "disagree": 0}}, "rev-vdW-DF2 against r²SCAN+rVV10": {"on_each_member's_sign": {"agree": 2, "disagree": 0}, "on_each_pair's_order": {"agree": 1, "disagree": 0}, "mean_difference": -0.175, "mean_absolute_difference_as_percent_of_the_mean_size": 6.6, "mean_absolute_difference_in_changes_between_members_as_percent_of_their_mean_size": 42.9}, "RPBE against r²SCAN+rVV10": {"on_each_member's_sign": {"agree": 2, "disagree": 0}, "on_each_pair's_order": {"agree": 1, "disagree": 0}, "mean_difference": -0.415, "mean_absolute_difference_as_percent_of_the_mean_size": 15.6, "mean_absolute_difference_in_changes_between_members_as_percent_of_their_mean_size": 34.7}}}, {"quantity": "the energy of the whole removal from the bulk crystal, in eV", "methods_and_checks": ["A model of a step in thermal atomic layer etching. Materials and reagents are varied systematically, so this pair needn't be a known or workable etch. Each value is the energy of its equation's right side less the left, so a large positive one is a very unfavourable step. What isn't in square brackets is a gas. Each gas is the one written molecule, though some would condense or form dimers, as those of Al and Ga do strongly. Plane-wave PAW DFT, with no zero-point terms. Learned potentials proposed the structures, r²SCAN+rVV10 converged them, and any other method is a single point on those. RPBE has no dispersion term, so can put a state that dispersion binds, as it does a large adsorbed molecule, far too high. This sort of step hasn't been checked against measurements on surfaces."], "members": [{"member": "Co(0001) with an adatom", "note": "[Co's share of the crystal] + H(Me₂amd) → Co(Me₂amd) + 0.5 H₂. It doesn't depend on the face.", "r²SCAN+rVV10": 3.76, "rev-vdW-DF2": 3.91, "RPBE": 3.42}, {"member": "Cu(111) with an adatom", "note": "[Cu's share of the crystal] + H(Me₂amd) → Cu(Me₂amd) + 0.5 H₂. It doesn't depend on the face.", "r²SCAN+rVV10": 3.38, "rev-vdW-DF2": 2.96, "RPBE": 2.63}], "agreement": {"margin": 0.03, "all methods but RPBE": {"on_each_member's_sign": {"agree": 2, "disagree": 0}, "on_each_pair's_order": {"agree": 1, "disagree": 0}}, "all methods": {"on_each_member's_sign": {"agree": 2, "disagree": 0}, "on_each_pair's_order": {"agree": 1, "disagree": 0}}, "rev-vdW-DF2 against r²SCAN+rVV10": {"on_each_member's_sign": {"agree": 2, "disagree": 0}, "on_each_pair's_order": {"agree": 1, "disagree": 0}, "mean_difference": -0.135, "mean_absolute_difference_as_percent_of_the_mean_size": 8.0, "mean_absolute_difference_in_changes_between_members_as_percent_of_their_mean_size": 150.0}, "RPBE against r²SCAN+rVV10": {"on_each_member's_sign": {"agree": 2, "disagree": 0}, "on_each_pair's_order": {"agree": 1, "disagree": 0}, "mean_difference": -0.545, "mean_absolute_difference_as_percent_of_the_mean_size": 15.3, "mean_absolute_difference_in_changes_between_members_as_percent_of_their_mean_size": 107.9}}}]}